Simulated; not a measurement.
{"series": "Ideal strengths of B2 RuSi", "what_changes": "the load", "about": "These values are gathered from the members' own records, and the series may have further members that aren't given here. A pair of members is compared in the methods that have both. The methods disagree on it if two put it in opposite orders, each by more than any stated margin, and it's otherwise too close to tell if one is within that margin. Signs are counted likewise. A percentage is null where the mean size is within the margin. Agreement between methods doesn't show that they're right.", "quantities": [{"quantity": "the peak stress, in GPa", "methods_and_checks": [{"for": ["tension along [1 0 0]", "tension along [1 1 0]", "tension along [1 1 1]", "tension along [2 1 0]", "tension along [2 1 1]", "tension along [2 2 1]"], "about": "The ideal strength is the first peak of the true stress against the engineering strain, along a path that keeps the cell's periodicity and the symmetry that the load leaves. It is an upper bound for a crystal with no defects, and real ones usually fail far below it. Each functional followed its own path in VASP 6.6.1 (a patched build). On the cases calculated so far, the main method missed its check against published measurements, most of them taken from abstracts or at second hand: the limit in tension should be at least the strength of the best whiskers, nanowires and sheets, and was 2.4 times that at the median of 31 axes. But it was over 10% below in 5, mostly fcc metals along [1 1 0], whose measurements are themselves doubtful. Over all, the order was right in 84% of the pairs whose measurements differ by over 30%."}, {"for": ["compression along [1 0 0]", "compression along [1 1 0]", "compression along [1 1 1]", "uniaxial strain normal to (1 0 0)", "uniaxial strain normal to (1 1 0)", "uniaxial strain normal to (1 1 1)", "biaxial tension in (1 0 0)", "biaxial tension in (1 1 0)", "biaxial tension in (1 1 1)", "hydrostatic tension"], "about": "The ideal strength is the first peak of the true stress against the engineering strain, along a path that keeps the cell's periodicity and the symmetry that the load leaves. It is an upper bound for a crystal with no defects, and real ones usually fail far below it. Each functional followed its own path in VASP 6.6.1 (a patched build). Values of this sort haven't been checked against measurements."}, {"for": ["shear on (0 0 1) along [1 0 0]", "shear on (1 1 0) along [0 0 1]", "shear on (1 1 0) along [1 -1 0]", "shear on (1 1 0) along [1 -1 1]", "shear on (1 1 2) along [-1 -1 1]", "shear on (1 1 2) along [1 1 -1]", "shear on (1 2 3) along [-1 -1 1]", "shear on (1 2 3) along [1 1 -1]"], "about": "The ideal strength is the first peak of the true stress against the engineering strain, along a path that keeps the cell's periodicity and the symmetry that the load leaves. It is an upper bound for a crystal with no defects, and real ones usually fail far below it. Each functional followed its own path in VASP 6.6.1 (a patched build). On the cases calculated so far, the main method missed its check against published measurements, most of them taken from abstracts or at second hand: a crystal's lowest limit in shear differed from the stress at an indenter's first pop-in by 38% (1.9 GPa) at the median of 22 crystals, and was the higher in 12, and the order was right in 83% of the pairs whose measurements differ by over 30%."}], "members": [{"member": "tension along [1 0 0]", "note": "In r²SCAN the path becomes unstable at about 8.4% strain and 28.1 GPa, which is 94% of its highest stress, by a soft phonon at q = (0, 0.5, 0.5). Beyond that the crystal would leave this path. It may fail there, or turn into a less symmetric form that carries more, which wasn't followed.", "r2SCAN": 29.8, "PBEsol": 27.7, "RPBE": 25.4}, {"member": "tension along [1 1 0]", "note": "In r²SCAN the path becomes unstable at about 6.6% strain and 16.1 GPa, which is 50% of its highest stress, by a soft phonon at Γ. Beyond that the crystal would leave this path. It may fail there, or turn into a less symmetric form that carries more, which wasn't followed.", "r2SCAN": 32.5, "PBEsol": 34.6, "RPBE": 28.7}, {"member": "tension along [1 1 1]", "note": "In r²SCAN the path becomes unstable at about 7.7% strain and 14.1 GPa, which is 66% of its highest stress, by a soft phonon at Γ. Beyond that the crystal would leave this path. It may fail there, or turn into a less symmetric form that carries more, which wasn't followed.", "r2SCAN": 21.4, "PBEsol": 22.0, "RPBE": 18.5}, {"member": "tension along [2 1 0]", "note": "In r²SCAN the path becomes unstable at about 6.8% strain and 18.5 GPa, which is 63% of its highest stress, by a soft phonon at Γ. Beyond that the crystal would leave this path. It may fail there, or turn into a less symmetric form that carries more, which wasn't followed.", "r2SCAN": 29.5, "PBEsol": 29.4, "RPBE": 25.4}, {"member": "tension along [2 1 1]", "note": "In r²SCAN the path becomes unstable at about 7.1% strain and 15.2 GPa, which is 66% of its highest stress, by a soft phonon at q = (0, 0.5, 0.5). Beyond that the crystal would leave this path. It may fail there, or turn into a less symmetric form that carries more, which wasn't followed.", "r2SCAN": 23.2, "PBEsol": 23.6, "RPBE": 19.8}, {"member": "tension along [2 2 1]", "note": "In r²SCAN the path becomes unstable at about 7.4% strain and 14.9 GPa, which is 66% of its highest stress, by a soft phonon at Γ. Beyond that the crystal would leave this path. It may fail there, or turn into a less symmetric form that carries more, which wasn't followed.", "r2SCAN": 22.7, "PBEsol": 23.3, "RPBE": 19.5}, {"member": "compression along [1 0 0]", "note": "In r²SCAN the path becomes unstable at about 11.8% strain and 81.9 GPa, which is 79% of its highest stress, by a soft phonon at q = (0.5, 0, 0.5). Beyond that the crystal would leave this path. It may fail there, or turn into a less symmetric form that carries more, which wasn't followed.", "r2SCAN": 103.6, "PBEsol": 96.8, "RPBE": 87.7}, {"member": "compression along [1 1 0]", "note": "In r²SCAN the path becomes unstable at about 8.1% strain and 30.5 GPa, which is 72% of its highest stress, by a soft phonon at Γ. Beyond that the crystal would leave this path. It may fail there, or turn into a less symmetric form that carries more, which wasn't followed. At the highest stress, r²SCAN has a state with moments of up to 0.11 μB that is 1.0 meV an atom lower. On the same structure its stress is about 41.6 GPa, against 42.5 without spin.", "r2SCAN": 42.5, "PBEsol": 41.3, "RPBE": 37.2}, {"member": "compression along [1 1 1]", "note": "In r²SCAN the path becomes unstable at about 11.5% strain and 70.3 GPa, which is 15% of its highest stress, by a soft phonon at Γ. Beyond that the crystal would leave this path. It may fail there, or turn into a less symmetric form that carries more, which wasn't followed. In r²SCAN there is no peak. The stress hadn't clearly fallen at a strain of 30.0%, where the path was ended. Its highest was 480.6 GPa. In PBEsol there is no peak. The stress hadn't clearly fallen at a strain of 30.0%, where the path was ended. Its highest was 494.4 GPa. In RPBE there is no peak. The stress hadn't clearly fallen at a strain of 30.0%, where the path was ended. Its highest was 445.5 GPa."}, {"member": "shear on (0 0 1) along [1 0 0]", "note": "In r²SCAN the path becomes unstable at about 10.8% strain and 10.8 GPa, which is 43% of its highest stress, by a soft phonon at Γ. Beyond that the crystal would leave this path. It may fail there, or turn into a less symmetric form that carries more, which wasn't followed.", "r2SCAN": 25.0, "PBEsol": 26.0, "RPBE": 22.0}, {"member": "shear on (1 1 0) along [0 0 1]", "note": "In r²SCAN the path becomes unstable at about 11.8% strain and 10.9 GPa, which is 64% of its highest stress, by a soft phonon at q = (0.5, 0.5, 0). Beyond that the crystal would leave this path. It may fail there, or turn into a less symmetric form that carries more, which wasn't followed.", "r2SCAN": 17.1, "PBEsol": 17.2, "RPBE": 14.4}, {"member": "shear on (1 1 0) along [1 -1 0]", "note": "In r²SCAN the path becomes unstable at about 12.0% strain and 19.9 GPa, which is 91% of its highest stress, by a soft phonon at q = (0, 0.5, 0.5). Beyond that the crystal would leave this path. It may fail there, or turn into a less symmetric form that carries more, which wasn't followed.", "r2SCAN": 21.9, "PBEsol": 20.4, "RPBE": 18.7}, {"member": "shear on (1 1 0) along [1 -1 1]", "note": "In r²SCAN the path becomes unstable at about 12.2% strain and 15.6 GPa, which is 82% of its highest stress, by a soft phonon at q = (0, 0.5, 0.5). Beyond that the crystal would leave this path. It may fail there, or turn into a less symmetric form that carries more, which wasn't followed.", "r2SCAN": 19.0, "PBEsol": 18.6, "RPBE": 16.2}, {"member": "shear on (1 1 2) along [-1 -1 1]", "note": "In r²SCAN the path becomes unstable at about 16.7% strain and 18.6 GPa, which is 97% of its highest stress, by a soft phonon at Γ. Beyond that the crystal would leave this path. It may fail there, or turn into a less symmetric form that carries more, which wasn't followed.", "r2SCAN": 19.1, "PBEsol": 18.5, "RPBE": 16.6}, {"member": "shear on (1 1 2) along [1 1 -1]", "note": "In r²SCAN the path becomes unstable at about 11.4% strain and 14.2 GPa, which is 72% of its highest stress, by a soft phonon at q = (0, 0.5, 0.5). Beyond that the crystal would leave this path. It may fail there, or turn into a less symmetric form that carries more, which wasn't followed.", "r2SCAN": 19.7, "PBEsol": 19.7, "RPBE": 16.6}, {"member": "shear on (1 2 3) along [-1 -1 1]", "note": "In r²SCAN the path becomes unstable at about 14.9% strain and 17.9 GPa, which is 94% of its highest stress, by a soft phonon at q = (0.5, 0.5, 0). Beyond that the crystal would leave this path. It may fail there, or turn into a less symmetric form that carries more, which wasn't followed.", "r2SCAN": 19.0, "PBEsol": 18.5, "RPBE": 16.5}, {"member": "shear on (1 2 3) along [1 1 -1]", "note": "In r²SCAN the path becomes unstable at about 11.3% strain and 14.2 GPa, which is 73% of its highest stress, by a soft phonon at q = (0.5, 0, 0.5). Beyond that the crystal would leave this path. It may fail there, or turn into a less symmetric form that carries more, which wasn't followed.", "r2SCAN": 19.5, "PBEsol": 19.3, "RPBE": 16.4}, {"member": "uniaxial strain normal to (1 0 0)", "note": "In r²SCAN the path becomes unstable at about 9.2% strain and 34.5 GPa, which is 71% of its highest stress, by a soft phonon at q = (0, 0.5, 0.5). Beyond that the crystal would leave this path. It may fail there, or turn into a less symmetric form that carries more, which wasn't followed. At the highest stress, r²SCAN has a state with moments of up to 0.7 μB that is 8.5 meV an atom lower. On the same structure its stress is about 45.3 GPa, against 48.6 without spin.", "r2SCAN": 48.6, "PBEsol": 48.8, "RPBE": 42.4}, {"member": "uniaxial strain normal to (1 1 0)", "note": "In r²SCAN the path becomes unstable at about 7.1% strain and 22.7 GPa, which is 62% of its highest stress, by a soft phonon at Γ. Beyond that the crystal would leave this path. It may fail there, or turn into a less symmetric form that carries more, which wasn't followed.", "r2SCAN": 36.7, "PBEsol": 38.4, "RPBE": 32.5}, {"member": "uniaxial strain normal to (1 1 1)", "note": "In r²SCAN the path becomes unstable at about 7.0% strain and 19.6 GPa, which is 58% of its highest stress, by a soft phonon at Γ. Beyond that the crystal would leave this path. It may fail there, or turn into a less symmetric form that carries more, which wasn't followed. In r²SCAN there is no peak. The stress hadn't clearly fallen at a strain of 72.0%, where the path was ended. Its highest was 33.7 GPa.", "PBEsol": 35.9, "RPBE": 30.5}, {"member": "biaxial tension in (1 0 0)", "note": "In r²SCAN the path becomes unstable at about 6.8% strain and 31.1 GPa, which is 72% of its highest stress, by a soft phonon at q = (0.5, 0, 0). Beyond that the crystal would leave this path. It may fail there, or turn into a less symmetric form that carries more, which wasn't followed.", "r2SCAN": 43.1, "PBEsol": 41.6, "RPBE": 36.9}, {"member": "biaxial tension in (1 1 0)", "note": "In r²SCAN the path becomes unstable at about 5.0% strain and 16.9 GPa, which is 66% of its highest stress, by a soft phonon at Γ. Beyond that the crystal would leave this path. It may fail there, or turn into a less symmetric form that carries more, which wasn't followed. At the highest stress, r²SCAN has a state with moments of up to 0.18 μB that is 3.5 meV an atom lower. On the same structure its stress is about 24.3 GPa, against 25.5 without spin.", "r2SCAN": 25.5, "PBEsol": 25.4, "RPBE": 22.0}, {"member": "biaxial tension in (1 1 1)", "note": "In r²SCAN the path becomes unstable at about 5.8% strain and 18.6 GPa, which is 51% of its highest stress, by a soft phonon at Γ. Beyond that the crystal would leave this path. It may fail there, or turn into a less symmetric form that carries more, which wasn't followed.", "r2SCAN": 36.2, "PBEsol": 38.2, "RPBE": 32.4}, {"member": "hydrostatic tension", "note": "In r²SCAN the path becomes unstable at about 5.9% strain and 31.7 GPa, which is 77% of its highest stress, by a soft phonon at Γ. Beyond that the crystal would leave this path. It may fail there, or turn into a less symmetric form that carries more, which wasn't followed.", "r2SCAN": 41.4, "PBEsol": 42.1, "RPBE": 36.4}], "agreement": {"margin": 0.2, "all methods": {"on_each_member's_sign": {"agree": 23, "disagree": 0}, "on_each_pair's_order": {"agree": 237, "disagree": 6, "too_close_to_tell": 10}}, "RPBE against PBEsol": {"on_each_member's_sign": {"agree": 23, "disagree": 0}, "on_each_pair's_order": {"agree": 237, "disagree": 3, "too_close_to_tell": 13}, "mean_difference": -4.11, "mean_absolute_difference_as_percent_of_the_mean_size": 13.0, "mean_absolute_difference_in_changes_between_members_as_percent_of_their_mean_size": 12.5}, "r2SCAN against PBEsol": {"on_each_member's_sign": {"agree": 22, "disagree": 0}, "on_each_pair's_order": {"agree": 221, "disagree": 5, "too_close_to_tell": 5}, "mean_difference": 0.255, "mean_absolute_difference_as_percent_of_the_mean_size": 3.5, "mean_absolute_difference_in_changes_between_members_as_percent_of_their_mean_size": 10.9}}}, {"quantity": "the strain at the peak, in per cent", "methods_and_checks": [{"for": ["tension along [1 0 0]", "tension along [1 1 0]", "tension along [1 1 1]", "tension along [2 1 0]", "tension along [2 1 1]", "tension along [2 2 1]"], "about": "The ideal strength is the first peak of the true stress against the engineering strain, along a path that keeps the cell's periodicity and the symmetry that the load leaves. It is an upper bound for a crystal with no defects, and real ones usually fail far below it. Each functional followed its own path in VASP 6.6.1 (a patched build). On the cases calculated so far, the main method missed its check against published measurements, most of them taken from abstracts or at second hand: the limit in tension should be at least the strength of the best whiskers, nanowires and sheets, and was 2.4 times that at the median of 31 axes. But it was over 10% below in 5, mostly fcc metals along [1 1 0], whose measurements are themselves doubtful. Over all, the order was right in 84% of the pairs whose measurements differ by over 30%."}, {"for": ["compression along [1 0 0]", "compression along [1 1 0]", "compression along [1 1 1]", "uniaxial strain normal to (1 0 0)", "uniaxial strain normal to (1 1 0)", "uniaxial strain normal to (1 1 1)", "biaxial tension in (1 0 0)", "biaxial tension in (1 1 0)", "biaxial tension in (1 1 1)", "hydrostatic tension"], "about": "The ideal strength is the first peak of the true stress against the engineering strain, along a path that keeps the cell's periodicity and the symmetry that the load leaves. It is an upper bound for a crystal with no defects, and real ones usually fail far below it. Each functional followed its own path in VASP 6.6.1 (a patched build). Values of this sort haven't been checked against measurements."}, {"for": ["shear on (0 0 1) along [1 0 0]", "shear on (1 1 0) along [0 0 1]", "shear on (1 1 0) along [1 -1 0]", "shear on (1 1 0) along [1 -1 1]", "shear on (1 1 2) along [-1 -1 1]", "shear on (1 1 2) along [1 1 -1]", "shear on (1 2 3) along [-1 -1 1]", "shear on (1 2 3) along [1 1 -1]"], "about": "The ideal strength is the first peak of the true stress against the engineering strain, along a path that keeps the cell's periodicity and the symmetry that the load leaves. It is an upper bound for a crystal with no defects, and real ones usually fail far below it. Each functional followed its own path in VASP 6.6.1 (a patched build). On the cases calculated so far, the main method missed its check against published measurements, most of them taken from abstracts or at second hand: a crystal's lowest limit in shear differed from the stress at an indenter's first pop-in by 38% (1.9 GPa) at the median of 22 crystals, and was the higher in 12, and the order was right in 83% of the pairs whose measurements differ by over 30%."}], "members": [{"member": "tension along [1 0 0]", "note": "In r²SCAN the path becomes unstable at about 8.4% strain and 28.1 GPa, which is 94% of its highest stress, by a soft phonon at q = (0, 0.5, 0.5). Beyond that the crystal would leave this path. It may fail there, or turn into a less symmetric form that carries more, which wasn't followed.", "r2SCAN": 10.9, "PBEsol": 10.0, "RPBE": 10.0}, {"member": "tension along [1 1 0]", "note": "In r²SCAN the path becomes unstable at about 6.6% strain and 16.1 GPa, which is 50% of its highest stress, by a soft phonon at Γ. Beyond that the crystal would leave this path. It may fail there, or turn into a less symmetric form that carries more, which wasn't followed.", "r2SCAN": 22.5, "PBEsol": 25.0, "RPBE": 25.0}, {"member": "tension along [1 1 1]", "note": "In r²SCAN the path becomes unstable at about 7.7% strain and 14.1 GPa, which is 66% of its highest stress, by a soft phonon at Γ. Beyond that the crystal would leave this path. It may fail there, or turn into a less symmetric form that carries more, which wasn't followed.", "r2SCAN": 22.5, "PBEsol": 27.5, "RPBE": 27.5}, {"member": "tension along [2 1 0]", "note": "In r²SCAN the path becomes unstable at about 6.8% strain and 18.5 GPa, which is 63% of its highest stress, by a soft phonon at Γ. Beyond that the crystal would leave this path. It may fail there, or turn into a less symmetric form that carries more, which wasn't followed.", "r2SCAN": 20.0, "PBEsol": 17.5, "RPBE": 17.5}, {"member": "tension along [2 1 1]", "note": "In r²SCAN the path becomes unstable at about 7.1% strain and 15.2 GPa, which is 66% of its highest stress, by a soft phonon at q = (0, 0.5, 0.5). Beyond that the crystal would leave this path. It may fail there, or turn into a less symmetric form that carries more, which wasn't followed.", "r2SCAN": 20.0, "PBEsol": 22.5, "RPBE": 22.5}, {"member": "tension along [2 2 1]", "note": "In r²SCAN the path becomes unstable at about 7.4% strain and 14.9 GPa, which is 66% of its highest stress, by a soft phonon at Γ. Beyond that the crystal would leave this path. It may fail there, or turn into a less symmetric form that carries more, which wasn't followed.", "r2SCAN": 22.5, "PBEsol": 25.0, "RPBE": 25.0}, {"member": "compression along [1 0 0]", "note": "In r²SCAN the path becomes unstable at about 11.8% strain and 81.9 GPa, which is 79% of its highest stress, by a soft phonon at q = (0.5, 0, 0.5). Beyond that the crystal would leave this path. It may fail there, or turn into a less symmetric form that carries more, which wasn't followed.", "r2SCAN": 16.0, "PBEsol": 16.0, "RPBE": 16.0}, {"member": "compression along [1 1 0]", "note": "In r²SCAN the path becomes unstable at about 8.1% strain and 30.5 GPa, which is 72% of its highest stress, by a soft phonon at Γ. Beyond that the crystal would leave this path. It may fail there, or turn into a less symmetric form that carries more, which wasn't followed. At the highest stress, r²SCAN has a state with moments of up to 0.11 μB that is 1.0 meV an atom lower. On the same structure its stress is about 41.6 GPa, against 42.5 without spin.", "r2SCAN": 12.9, "PBEsol": 12.9, "RPBE": 13.1}, {"member": "compression along [1 1 1]", "note": "In r²SCAN the path becomes unstable at about 11.5% strain and 70.3 GPa, which is 15% of its highest stress, by a soft phonon at Γ. Beyond that the crystal would leave this path. It may fail there, or turn into a less symmetric form that carries more, which wasn't followed. In r²SCAN there is no peak. The stress hadn't clearly fallen at a strain of 30.0%, where the path was ended. Its highest was 480.6 GPa. In PBEsol there is no peak. The stress hadn't clearly fallen at a strain of 30.0%, where the path was ended. Its highest was 494.4 GPa. In RPBE there is no peak. The stress hadn't clearly fallen at a strain of 30.0%, where the path was ended. Its highest was 445.5 GPa."}, {"member": "shear on (0 0 1) along [1 0 0]", "note": "In r²SCAN the path becomes unstable at about 10.8% strain and 10.8 GPa, which is 43% of its highest stress, by a soft phonon at Γ. Beyond that the crystal would leave this path. It may fail there, or turn into a less symmetric form that carries more, which wasn't followed.", "r2SCAN": 31.5, "PBEsol": 31.5, "RPBE": 31.5}, {"member": "shear on (1 1 0) along [0 0 1]", "note": "In r²SCAN the path becomes unstable at about 11.8% strain and 10.9 GPa, which is 64% of its highest stress, by a soft phonon at q = (0.5, 0.5, 0). Beyond that the crystal would leave this path. It may fail there, or turn into a less symmetric form that carries more, which wasn't followed.", "r2SCAN": 28.0, "PBEsol": 28.0, "RPBE": 28.0}, {"member": "shear on (1 1 0) along [1 -1 0]", "note": "In r²SCAN the path becomes unstable at about 12.0% strain and 19.9 GPa, which is 91% of its highest stress, by a soft phonon at q = (0, 0.5, 0.5). Beyond that the crystal would leave this path. It may fail there, or turn into a less symmetric form that carries more, which wasn't followed.", "r2SCAN": 15.9, "PBEsol": 14.0, "RPBE": 15.1}, {"member": "shear on (1 1 0) along [1 -1 1]", "note": "In r²SCAN the path becomes unstable at about 12.2% strain and 15.6 GPa, which is 82% of its highest stress, by a soft phonon at q = (0, 0.5, 0.5). Beyond that the crystal would leave this path. It may fail there, or turn into a less symmetric form that carries more, which wasn't followed.", "r2SCAN": 19.8, "PBEsol": 19.7, "RPBE": 21.0}, {"member": "shear on (1 1 2) along [-1 -1 1]", "note": "In r²SCAN the path becomes unstable at about 16.7% strain and 18.6 GPa, which is 97% of its highest stress, by a soft phonon at Γ. Beyond that the crystal would leave this path. It may fail there, or turn into a less symmetric form that carries more, which wasn't followed.", "r2SCAN": 21.0, "PBEsol": 19.2, "RPBE": 21.0}, {"member": "shear on (1 1 2) along [1 1 -1]", "note": "In r²SCAN the path becomes unstable at about 11.4% strain and 14.2 GPa, which is 72% of its highest stress, by a soft phonon at q = (0, 0.5, 0.5). Beyond that the crystal would leave this path. It may fail there, or turn into a less symmetric form that carries more, which wasn't followed.", "r2SCAN": 24.5, "PBEsol": 24.5, "RPBE": 24.5}, {"member": "shear on (1 2 3) along [-1 -1 1]", "note": "In r²SCAN the path becomes unstable at about 14.9% strain and 17.9 GPa, which is 94% of its highest stress, by a soft phonon at q = (0.5, 0.5, 0). Beyond that the crystal would leave this path. It may fail there, or turn into a less symmetric form that carries more, which wasn't followed.", "r2SCAN": 21.0, "PBEsol": 19.2, "RPBE": 21.0}, {"member": "shear on (1 2 3) along [1 1 -1]", "note": "In r²SCAN the path becomes unstable at about 11.3% strain and 14.2 GPa, which is 73% of its highest stress, by a soft phonon at q = (0.5, 0, 0.5). Beyond that the crystal would leave this path. It may fail there, or turn into a less symmetric form that carries more, which wasn't followed.", "r2SCAN": 24.5, "PBEsol": 24.5, "RPBE": 24.5}, {"member": "uniaxial strain normal to (1 0 0)", "note": "In r²SCAN the path becomes unstable at about 9.2% strain and 34.5 GPa, which is 71% of its highest stress, by a soft phonon at q = (0, 0.5, 0.5). Beyond that the crystal would leave this path. It may fail there, or turn into a less symmetric form that carries more, which wasn't followed. At the highest stress, r²SCAN has a state with moments of up to 0.7 μB that is 8.5 meV an atom lower. On the same structure its stress is about 45.3 GPa, against 48.6 without spin.", "r2SCAN": 42.0, "PBEsol": 42.0, "RPBE": 39.0}, {"member": "uniaxial strain normal to (1 1 0)", "note": "In r²SCAN the path becomes unstable at about 7.1% strain and 22.7 GPa, which is 62% of its highest stress, by a soft phonon at Γ. Beyond that the crystal would leave this path. It may fail there, or turn into a less symmetric form that carries more, which wasn't followed.", "r2SCAN": 21.0, "PBEsol": 24.0, "RPBE": 21.0}, {"member": "uniaxial strain normal to (1 1 1)", "note": "In r²SCAN the path becomes unstable at about 7.0% strain and 19.6 GPa, which is 58% of its highest stress, by a soft phonon at Γ. Beyond that the crystal would leave this path. It may fail there, or turn into a less symmetric form that carries more, which wasn't followed. In r²SCAN there is no peak. The stress hadn't clearly fallen at a strain of 72.0%, where the path was ended. Its highest was 33.7 GPa.", "PBEsol": 48.0, "RPBE": 48.0}, {"member": "biaxial tension in (1 0 0)", "note": "In r²SCAN the path becomes unstable at about 6.8% strain and 31.1 GPa, which is 72% of its highest stress, by a soft phonon at q = (0.5, 0, 0). Beyond that the crystal would leave this path. It may fail there, or turn into a less symmetric form that carries more, which wasn't followed.", "r2SCAN": 14.0, "PBEsol": 14.0, "RPBE": 14.0}, {"member": "biaxial tension in (1 1 0)", "note": "In r²SCAN the path becomes unstable at about 5.0% strain and 16.9 GPa, which is 66% of its highest stress, by a soft phonon at Γ. Beyond that the crystal would leave this path. It may fail there, or turn into a less symmetric form that carries more, which wasn't followed. At the highest stress, r²SCAN has a state with moments of up to 0.18 μB that is 3.5 meV an atom lower. On the same structure its stress is about 24.3 GPa, against 25.5 without spin.", "r2SCAN": 12.0, "PBEsol": 12.0, "RPBE": 12.0}, {"member": "biaxial tension in (1 1 1)", "note": "In r²SCAN the path becomes unstable at about 5.8% strain and 18.6 GPa, which is 51% of its highest stress, by a soft phonon at Γ. Beyond that the crystal would leave this path. It may fail there, or turn into a less symmetric form that carries more, which wasn't followed.", "r2SCAN": 20.0, "PBEsol": 20.0, "RPBE": 20.0}, {"member": "hydrostatic tension", "note": "In r²SCAN the path becomes unstable at about 5.9% strain and 31.7 GPa, which is 77% of its highest stress, by a soft phonon at Γ. Beyond that the crystal would leave this path. It may fail there, or turn into a less symmetric form that carries more, which wasn't followed.", "r2SCAN": 14.0, "PBEsol": 14.0, "RPBE": 14.0}], "agreement": {"margin": 2.0, "all methods": {"on_each_member's_sign": {"agree": 23, "disagree": 0}, "on_each_pair's_order": {"agree": 192, "disagree": 0, "too_close_to_tell": 61}}, "RPBE against PBEsol": {"on_each_member's_sign": {"agree": 23, "disagree": 0}, "on_each_pair's_order": {"agree": 209, "disagree": 0, "too_close_to_tell": 44}, "mean_difference": 0.0087, "mean_absolute_difference_as_percent_of_the_mean_size": 2.4, "mean_absolute_difference_in_changes_between_members_as_percent_of_their_mean_size": 9.7}, "r2SCAN against PBEsol": {"on_each_member's_sign": {"agree": 22, "disagree": 0}, "on_each_pair's_order": {"agree": 170, "disagree": 0, "too_close_to_tell": 61}, "mean_difference": -0.295, "mean_absolute_difference_as_percent_of_the_mean_size": 5.3, "mean_absolute_difference_in_changes_between_members_as_percent_of_their_mean_size": 22.5}}}]}